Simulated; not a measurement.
{"formula": "UAt4", "space_group": "C2/m", "property": "orbital make-up of the electronic states", "method": {"name": "r²SCAN+rVV10, with Löwdin's projections of the states", "program": "our DFT code", "known_error": "In our tests on 61 crystals, our DFT code and VASP agreed within 0.05 eV on a centre and 1 point on a share nine times in ten, but another choice of orbitals often changes a share by 10 to 60% of itself, and typically moves a centre by 0.1 eV, or by 0.3 for an early metal's d and 0.7 for a metal's p."}, "notes": ["Our DFT code projects the states on free atoms' orbitals, made orthogonal by Löwdin's method, and our own script averages over energy, so counts and shares are approximate.", "A shell's centre is the mean energy of the middle 80% of its filled states, over all its element's atoms, and its marks are the means around their 10% and 90% points. Its count includes its share of the bonds, so a formally empty shell has one too.", "Energies are from the valence-band top, and states are counted down to −12 eV, or −17 for U 6d and At 6p. A shell may have gaps between its marks, so its centre is a mean and needn't be a level. Weight in a distant band can pull a mark far out, and the centre too.", "In reality the 5f states of U are much changed by spin–orbit coupling and by correlation, which are left out, so their figures are only a rough guide.", "The shares of the highest filled and the lowest empty state are means over any states that are degenerate with them. Those within 0.3 eV can differ, since a flatter band nearby can outweigh that state.", "The rest of the states lies in shells that aren't named, such as most elements' outer s, or in no orbital, as between the atoms. Most metals' empty p shells aren't projected on, so their neighbours' counts and shares take in part of that weight.", "The d shell of U is wide enough to take in part of the neighbours' states, so its weight in the filled states can be too high.", "These states are calculated without spin–orbit coupling, which would split At 6p, and could mix or swap the make-up of the band edges.", "The remaining notes are on the crystal's structure and ground state.", "Nearly all the compounds of At from which the hull is built are copies of like elements' compounds, so a missing competing phase is likelier than usual.", "Spin–orbit coupling, left out unless a result names it, is strong in At. In our r²SCAN tests it raised four astatides' formation energies by 0.2 eV per At atom, lowered KAtF₄'s by as much, and narrowed the astatides' gaps by up to 0.9 eV.", "A partly filled 5f shell has several states in r²SCAN, and a calculation can end in one that is up to 0.1 eV per atom above the lowest, with another gap and another ranking of the magnetic orders.", "The ground state's moments on uranium are the spins alone, without the orbital moments that spin–orbit coupling brings. The real moments on uranium, and their order, may be quite different, or they may vanish.", "The ground state's band edges weren't searched for again with spin–orbit coupling, so its gap with that may be too wide. The ground state's two gaps alone don't show whether spin–orbit coupling has inverted the bands.", "With moments on an open 5f shell, the gap in r²SCAN+rVV10 was typically one to two thirds of HSE06's in our tests, both without spin–orbit coupling, which may narrow them.", "With spin–orbit coupling a gap in r²SCAN+rVV10 is usually too narrow, unless the bands are inverted, so it needn't be nearer the real one than the gap without.", "r²SCAN+rVV10 can choose the wrong magnetic order, or give one to a crystal that really has none."], "caution": "The crystal's structure or ground state is in some doubt; see the notes after the results.", "structure": {"cell": {"a": 12.252, "b": 9.779, "c": 7.802, "beta": 94.74}, "sites": [["U", "4i", 0.196, 0, 0.4385], ["At", "4i", 0.0608, 0, 0.7621], ["At", "4i", 0.3351, 0, 0.1416], ["At", "8j", 0.1322, 0.3079, 0.3333]], "relaxed_in": "r²SCAN+rVV10", "starting_structure": "a guess, made by putting other elements into another crystal's structure, with its cell estimated from like compounds, by learned potentials and a fit to DFT's volumes"}, "values": {"filled_shells": {"U 6d": {"electrons_per_atom": 2.4, "centre_eV": -2.88, "lower_mark_eV": -11.5, "upper_mark_eV": -0.9}, "U 5f": {"electrons_per_atom": 2.9, "centre_eV": -0.53, "lower_mark_eV": -1.6, "upper_mark_eV": -0.1}, "At 6p": {"electrons_per_atom": 5.1, "centre_eV": -1.74, "lower_mark_eV": -3.2, "upper_mark_eV": -0.5}}, "shares_within_0.3_eV_of_the_valence_band_top_percent": {"U 5f": 67, "At 6p": 30, "U 6d": 2, "the rest": 1}, "shares_within_0.3_eV_of_the_conduction_band_bottom_percent": {"U 5f": 82, "At 6p": 15, "U 6d": 2, "the rest": 1}, "shares_of_the_highest_filled_state_percent": {"At 6p": 55, "U 5f": 44, "U 6d": 1, "the rest": 1}, "shares_of_the_lowest_empty_state_percent": {"U 5f": 84, "At 6p": 13, "U 6d": 1, "the rest": 2}}, "ground_state": {"method": "r²SCAN+rVV10", "program": "our DFT code", "energy_above_hull_meV_per_atom": 0, "magnetic_order": "antiferromagnetic"}, "notes_on_the_results": {"notes": ["The remaining notes are on the crystal's structure and ground state.", "In its magnetic order, a distortion strains the crystal by up to 0.2% and shifts atoms by up to 0.04 Å, which is averaged out in the structure that is given."]}, "run_times": {"this_property": ["Our DFT code, r²SCAN+rVV10 single point with density of states, with its SCF unconverged (20 atoms, 36 k-points, 240-point k-mesh for the density of states, spin-polarised): 15 min on 16 vCPUs (Intel Xeon).", "Our DFT code, r²SCAN+rVV10 single point with density of states (20 atoms, 36 k-points, 240-point k-mesh for the density of states, spin-polarised): 72 min on 32 vCPUs (Intel Xeon).", "Together these used 42 vCPU-hours."]}}